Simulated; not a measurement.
{"formula": "Ag7Nb(SO4)6", "space_group": "R-3", "property": "band gap", "method": {"name": "HSE06, without phonons or spin–orbit coupling, but for the values that name the coupling", "program": "dft", "known_error": "In our tests on 25 oxides of early transition metals to which it gave 2 to 4 eV, HSE06 missed the measured gap, mostly an edge of absorption, by 0.4 eV on average, and was usually too wide."}, "notes": ["HSE06's band edges were sought on its k-mesh, at points where the ground state's bands lie at or near their edges, and where its own levels pointed to a narrower gap. So a place that symmetry doesn't fix is usually taken from those bands, and is only rough.", "Coordinates of k are in the reciprocal axes of the conventional cell."], "structure": {"cell": {"a": 14.078, "c": 9.073}, "sites": [["Ag", "3a", 0, 0, 0], ["Ag", "18f", 0.0558, 0.4509, 0.7882], ["Nb", "3b", 0, 0, 0.5], ["S", "18f", 0.0259, 0.1976, 0.7304], ["O", "18f", 0.014, 0.7296, 0.318], ["O", "18f", 0.0165, 0.8496, 0.1226], ["O", "18f", 0.0274, 0.9013, 0.377], ["O", "18f", 0.0878, 0.5655, 0.3866]], "relaxed_in": "r²SCAN", "starting_structure": "a guess, made by putting other elements into another crystal's structure, and relaxing or resizing it with learned potentials"}, "values": {"band_gap_eV": 3.05, "gap_type": "indirect", "valence_top_at": "near k = (0.94, −0.11, 0.27)", "conduction_bottom_at": "zone-boundary point k = (0, 1, 0.5)", "least_direct_gap_eV": 3.09, "least_direct_gap_at": "near k = (0.32, −0.16, 0.6)", "band_gap_with_spin_orbit_eV": 2.97}, "ground_state": {"method": "r²SCAN", "program": "dft", "energy_above_hull_meV_per_atom": 0, "band_gap_eV": 1.88, "magnetic_order": "none"}, "notes_on_the_results": {"notes": ["The gap with spin–orbit coupling is HSE06's, less the 0.08 eV that the coupling takes from the gap in r²SCAN on this structure."]}, "run_times": {"this_property": ["HSE06 single point with band energies (38 atoms, 3×3×3 k-mesh, bands at 5 k-points): 76 s on 16 vCPUs (AMD EPYC).", "r²SCAN+SOC single point with band energies (38 atoms, 3×3×3 k-mesh, with a search for the band edges over many further k-points): 25 s on 16 vCPUs (AMD EPYC).", "Together these used 27 vCPU-minutes.", "Of these, the runs added for a study of the band edges with spin–orbit coupling (methods run: r²SCAN+SOC) used 6.7 vCPU-minutes.", "A calculation may also rest on runs that weren't added for it."]}}